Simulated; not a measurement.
{"formula": "RaHf(AsO4)2", "space_group": "C2/m", "property": "Bader charges", "method": {"name": "r²SCAN, with Bader's analysis of the density", "program": "our DFT code", "known_error": "In our tests on over 100 crystals, our DFT code's and VASP's mean charges of an element differed by 0.01 e in the median, and by about 0.3 e at most, in perchlorates, where our DFT code's match a calculation with all the electrons."}, "notes": ["A Bader charge is not an oxidation state: in a salt it's usually smaller, and in an alloy it also counts how the atoms share the space.", "Our own script averages the atoms' charges, and gives any maximum of the density on a bond between two like atoms of a non-metal or metalloid to those atoms.", "The values leave out spin–orbit coupling.", "The remaining notes are on the crystal's structure and ground state.", "Nearly all the compounds of Ra from which the hull is built are copies of like elements' compounds, so a missing competing phase is likelier than usual.", "The gap in r²SCAN is typically 20 to 30% too narrow, by our tests."], "values": {"mean_charges_e": {"Ra": 1.75, "Hf": 2.81, "As": 2.87, "O": -1.29}, "mean_basin_volumes_Å3": {"Ra": 29.9, "Hf": 9.9, "As": 7.9, "O": 17.1}}, "structure": {"cell": {"a": 8.72, "b": 5.567, "c": 8.158, "beta": 93.85}, "sites": [["Ra", "2a", 0, 0, 0], ["Hf", "2c", 0, 0, 0.5], ["As", "4i", 0.368, 0, 0.7114], ["O", "4i", 0.2295, 0, 0.5588], ["O", "4i", 0.3117, 0, 0.9018], ["O", "8j", 0.0216, 0.2528, 0.3141]], "relaxed_in": "r²SCAN", "starting_structure": "a guess, made by putting other elements into another crystal's structure, with its cell estimated from like compounds, by learned potentials and a fit to DFT's volumes"}, "ground_state": {"method": "r²SCAN", "program": "our DFT code", "energy_above_hull_meV_per_atom": 0, "magnetic_order": "none"}, "notes_on_the_results": {"notes": ["The basins leave out 3% of the cell, where the density is under 0.001 electrons per bohr³."]}, "run_times": {"this_property": ["Our DFT code, r²SCAN single point with Bader charges (12 atoms, 196 k-points): 81 s on 4 vCPUs (Intel Xeon)."]}}